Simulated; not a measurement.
{"property": "segregation of a dopant, solute or vacancy to a planar fault", "host": "CdSe", "host_structure": "wurtzite", "fault": "I2 stacking fault on (0 0 0 1)", "guest": "interstitial He, neutral", "series": ["Interstitials at the I2 stacking fault on (0 0 0 1) in wurtzite CdSe"], "definition": "A segregation energy is that of the cell with the guest at a site, less that with it at the reference, 12.3 Å from the fault's middle. A negative one means that the fault binds the guest. The record is for this charge alone, which needn't be the stable one.", "method": "r²SCAN in VASP 6.6.1, with plane waves and PAW, in a fixed periodic cell of 192 sites, in which the faults lie 28 Å apart and the guest 15.1 Å from its images. The learned potential PET-MAD, which knows no charge, relaxed 22 starts, in the empty spheres and bonds near the fault and far from it. r²SCAN relaxed every atom from 8 starts, among them the potential's lowest forms, shaken and without symmetry. It took the PAW files Se, Cd and He, and our own optimiser moved the atoms. Any Bader charges are critic2's, on VASP's grid, and any moments are within the PAW spheres. The plane waves had a cutoff of 520 eV, with Gaussian smearing of 0.01 eV, and energies are taken to zero width. The k-mesh was 2×2×1, shifted off Γ. Each final structure was run with and without spin, unless it had closed shells and a gap of over 0.4 eV, and the lower state kept. HSE06 and PBEsol repeated the main sites as single points on r²SCAN's structures, at 520 and 520 eV. The structures were scaled by 0.992 for PBEsol, which brings the pure host to that functional's own volume. HSE06 began from r²SCAN's spin, at the one k-point (¼, ¼, ¼) and with a coarser grid for the orbitals, and its energies add r²SCAN's change from those to its own mesh and grid. There is no spin–orbit coupling, and no vibration or temperature. Neighbours are listed out to 3.24 Å, or to 1.22 times the nearest one's distance if that is more. The clean fault's and the perfect crystal's values are from smaller cells, with their own meshes and cutoffs.", "known_errors": "No segregation energy has been checked against a measurement. Wider or longer cells moved ten guests' energies by 0.003 eV (3%) on average, and at most by 0.019. A search with about three times the starts, and harder shakes, changed one of 32 cases drawn at random by over 0.01 eV: an interstitial H, by 0.08. None of those guests had a lone pair. Any checks and tests that are quoted were made in another program, our DFT code, on like cells. On 33 cases in semiconductors, the two programs' segregation energies differed on average by 0.005 eV (2%) in r²SCAN and 0.004 (2%) in HSE06, and at most by 0.04 of 1.5 eV.", "segregation_energy_on_the_lowest_site_found_in_the_fault's_own_layers_eV": {"r2SCAN": 0.105, "HSE06": 0.12, "PBEsol": 0.115}, "agreement": "The methods agree on the sign. They span 0.015, or 13% of their mean size.", "sites": [{"height_ang": 1.33, "segregation_energy_eV": {"r2SCAN": 0.105, "HSE06": 0.12, "PBEsol": 0.115}, "r2SCAN": {"neighbours_ang": "3 Cd at 2.722, 1 Cd at 2.727, 6 Se at 3.070", "bader_charge_e": -0.1, "gap_on_a_mesh_that_misses_the_band_edges_eV": 1.79}}, {"height_ang": -1.33, "segregation_energy_eV": {"r2SCAN": 0.238}, "r2SCAN": {"neighbours_ang": "2 Se at 2.722, 2 Se at 2.726, 5 Cd at 3.064, 1 Cd at 3.073", "bader_charge_e": -0.1, "gap_on_a_mesh_that_misses_the_band_edges_eV": 1.77}}, {"height_ang": -2.21, "segregation_energy_eV": {"r2SCAN": 0.106}, "r2SCAN": {"neighbours_ang": "2 Cd at 2.718, 2 Cd at 2.730, 3 Se at 3.066, 2 Se at 3.072, 1 Se at 3.076", "bader_charge_e": -0.1, "gap_on_a_mesh_that_misses_the_band_edges_eV": 1.78}}, {"height_ang": 2.21, "segregation_energy_eV": {"r2SCAN": 0.237}, "r2SCAN": {"neighbours_ang": "4 Se at 2.724, 5 Cd at 3.064, 1 Cd at 3.072", "bader_charge_e": -0.1, "gap_on_a_mesh_that_misses_the_band_edges_eV": 1.77}}, {"height_ang": 12.27, "role": "the reference", "stands_at_eV": 0.0, "r2SCAN": {"neighbours_ang": "3 Cd at 2.832, 3 Se at 2.943, 3 Se at 3.242, 3 Cd at 3.421", "bader_charge_e": 0.0, "gap_on_a_mesh_that_misses_the_band_edges_eV": 1.77}}], "relaxation_volume_at_the_reference_from_the_cell's_pressure_r2SCAN_ang3": 2.3, "clean_fault_r2SCAN": {"energy_mJ_per_m2": 1.7, "expansion_along_the_normal_ang": 0.0, "volume_for_each_site_ang3": 29.0}, "perfect_crystal_r2SCAN": {"space_group": "P6_3mc (186)", "unstrained_cell_to_which_the_indices_refer": {"a_ang": 4.347, "b_ang": 4.347, "c_ang": 7.089, "alpha": 90.0, "beta": 90.0, "gamma": 120.0}, "bulk_modulus_at_fixed_shape_and_sites_GPa": 52, "unstrained_gap_on_its_own_denser_mesh_eV": 1.08}, "structures_r2SCAN": {"about": "The atoms are those nearest the guest, in Å from it, with z along the fault's normal.", "cell_ang": [[13.04, -7.529, 0.0], [0.0, 15.057, 0.0], [-2.173, -1.255, 28.355]], "at_a_height_of_1.33_ang": ["He 0.000 0.000 0.000", "Cd 0.001 -0.001 2.721", "Cd -0.002 2.565 -0.912", "Cd 2.221 -1.287 -0.913", "Cd -2.226 -1.284 -0.910", "Se 2.170 1.251 -1.773", "Se 2.170 -1.257 1.770", "Se -2.173 1.253 -1.771", "Se -0.001 2.507 1.771", "Se -0.002 -2.509 -1.772", "Se -2.173 -1.255 1.772"], "at_the_reference": ["He 0.000 0.000 0.000", "Cd -0.001 2.562 -1.205", "Cd 2.219 -1.282 -1.206", "Cd -2.219 -1.282 -1.207", "Se -2.206 -1.272 1.473", "Se 2.207 -1.274 1.473", "Se 0.000 2.549 1.474", "Se 2.164 1.249 -2.064", "Se -2.165 1.250 -2.065", "Se 0.000 -2.501 -2.065", "Cd -0.001 -2.500 2.334", "Cd -2.166 1.251 2.334", "Cd 2.166 1.250 2.334"]}, "run_times": ["r²SCAN relaxation of the perfect crystal, in VASP (4 atoms): 225 s on 16 vCPUs (AMD EPYC).", "r²SCAN relaxation of a fault, with single points of it and of the perfect crystal, in VASP (16 atoms): 248 s on 32 vCPUs (AMD EPYC).", "a search of a guest's sites and forms on the learned potential PET-MAD (192 atoms): 160 s on 16 vCPUs (AMD EPYC).", "r²SCAN runs of the wide cell without a guest, in VASP, 2 runs (192 atoms): 2,332 to 6,526 s each on 32 vCPUs (AMD EPYC).", "r²SCAN relaxation and single point of a guest at one site, in VASP, 8 runs (193 atoms): 5,568 to 21,226 s each on 32 vCPUs (AMD EPYC, Intel Xeon).", "HSE06 single points on r²SCAN's structures, in VASP, 2 runs (193 atoms): 12,745 to 16,920 s each on 32 vCPUs (AMD EPYC).", "PBEsol search for the perfect crystal's volume, in VASP (4 atoms): 29 s on 16 vCPUs (Intel Xeon).", "PBEsol single points on r²SCAN's structures, in VASP, 2 runs (193 atoms): 1,181 to 1,510 s each on 32 vCPUs (AMD EPYC)."]}